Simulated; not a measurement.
{"material": "Pm-3m HfRu(100) on Fm-3m SrO(100)", "family": "metals on semiconductors and insulators", "design": {"substrate": "SrO", "film": "HfRu", "fit": 1}, "method": "One abrupt interface between two stoichiometric slabs in vacuum, at 0 K, with the film strained to the substrate. Indices are on the axes of each space group's standard setting. Each crystal was relaxed beforehand in r²SCAN+rVV10 in VASP. The learned potential PET-MAD ranked its faces and endings, and with D3 chose the arrangement, and but for magnetic metals and some other magnets set the film's thinning and inner displacements and each slab's far face, which DFT holds as they are. r²SCAN+rVV10 in our DFT code (PAW, 480 eV, dipole correction) relaxed up to 6 Å on each side of the interface, and the same atoms of each slab alone, for up to three pairs of endings. The values are those of the pair with the highest work of separation less the cost of its two cuts, which is the potential's less what the bare slabs gain in DFT. Band edges are those of the unstrained bulk crystals in HSE06, plus any spin–orbit shift from r²SCAN in VASP, lined up by the atoms' potentials in each slab's middle, and followed to the interface along any field there.", "check_against_measurements": {"summary": "The barriers were compared with published measurements on 249 pairs, whatever face was measured and with a pair's two barriers related by its measured gap, and were 0.45 eV off for electrons and 0.53 for holes (root mean square), with the largest misses on wide gaps. Their differences between two substrates under one metal beat predicting none, though for electrons only narrowly without the gaps of over 5 eV, but those between two metals on one substrate didn't: they were 0.44 eV off against 0.38, though 70% of those measured at 0.2 eV or more had the right sign. The works were compared with those of 62 pairs, mostly from liquid drops on ceramics or glass and then raised by 28% (the median by which the solid metals' calculated surface energies exceed their liquids' measured surface tensions), and were 0.76 J/m² too high on average, most of all on nitrides, SiC and diamond, and their differences were worse than predicting none (1.04 against 0.54 J/m²). The dipole is unchecked. Where two metals' barriers were calculated to differ by 0.65 eV or more, the measured difference was typically a third of that, so a ranking of metals is the calculation's, and may not hold in real contacts. The 25 electron barriers that were calculated at 0.6 eV or less, with 1.5 eV or more for holes, were 0.5 eV too low on average. About a fifth of the library was added after this comparison: most of its magnets, ordered alloys and semimetals, every crystal of over 24 atoms, and those with Pr, Nd or a noble gas. Eleven electron barriers with those metals, seven of them Cr's, were then 0.77 eV off, or 0.43 without Cr on BN, which was 2.2 eV too low. Three more were stopped unfinished.", "properties": {"electron barrier": {"bar": "missed, with an error in a change of substrate of 0.63 eV, against a bar of 0.40 and 1.31 for predicting no change", "least_change_taken_as_resolved": "0.65 eV"}, "hole barrier": {"bar": "missed, with an error in a change of substrate of 0.80 eV, against a bar of 0.40 and 1.71 for predicting no change", "least_change_taken_as_resolved": "0.8 eV"}}, "failed": {"a barrier's change between two metals on one substrate": "an error of 0.44 eV, against a bar of 0.40 and 0.38 for predicting no change", "work of separation": "an error in a change of 1.04 J/m², against a bar of 0.45 and 0.54 for predicting no change"}}, "warnings": ["Nothing tests how far the two crystals would react in time, or whether this interface could be grown. Other faces, endings or oxygen contents can give very different values."], "caution": "Some of these results are doubtful; see the notes after them.", "substrate": {"formula": "SrO", "space_group": "Fm-3m", "lattice_lengths_A": [5.149, 5.149, 5.149], "face": "(100)", "cells_in_the_ending": 1, "outer_planes_before_relaxing": "SrO, SrO at 2.6 Å", "on_the_relaxed_bare_face": "each element's outermost atom lies at a depth of 0.0 Å for Sr and 0.1 Å for O", "hse06_gap_eV": 4.77, "r2scan_rvv10_gap_without_spin_orbit_coupling_eV": 3.75, "spin_orbit_coupling_included": true, "bare_ionisation_energy_eV": 4.81, "bare_electron_affinity_eV": 0.04}, "film": {"formula": "HfRu", "space_group": "Pm-3m", "lattice_lengths_A": [3.219, 3.219, 3.219], "face": "(100)", "cells_in_the_ending": 1, "outer_planes_before_relaxing": "Ru, Hf at 1.6 Å", "on_the_relaxed_bare_face": "each element's outermost atom lies at a depth of 0.0 Å for Ru and 1.3 Å for Hf", "note": "The lattice lengths are the unstrained crystal's, and the bare levels the strained film's.", "bare_work_function_eV": 3.99}, "fit": "5 cells of HfRu(100) on 4 of SrO(100), with [02-1] along [011], in 53.0 Å² and 96 atoms; the film is strained by +1.1% and +1.1% in the plane and −0.3% along its normal", "values": {"electron_barrier_eV": 1.57, "hole_barrier_eV": 3.21, "work_of_separation_J_per_m2": 1.3, "shortest_distance_across_A": 2.35, "interface_dipole_eV": 2.38}, "standard_errors": {}, "definitions": {"electron_barrier_eV": "The substrate's conduction edge less the Fermi level.", "hole_barrier_eV": "The Fermi level less the substrate's valence edge.", "work_of_separation_J_per_m2": "The energy to part the interface into two relaxed slabs, with the film still strained.", "shortest_distance_across_A": "The shortest distance between an atom of the substrate and one of the film.", "interface_dipole_eV": "How far joining raises the film's levels against the substrate's, from where a common vacuum level puts them."}, "search": ["the learned potential PET-MAD, with D3's dispersion, relaxed 32 placings of 2 pairs of endings, and has a work of separation of 1.53 J/m² for this one", "SrO ends, before relaxing and in one cell of its face, in SrO, SrO at 2.6 Å", "HfRu ends, before relaxing and in one cell of its face, in Ru, Hf at 1.6 Å"], "other_endings": ["in the same DFT with HfRu ending in Hf, Ru at 1.6 Å, which ranks 0.46 J/m² behind: electron barrier 0.15 eV, hole barrier 4.62 eV, dipole +4.14 eV and work of separation 0.86 J/m², with a bare work function of 4.33 eV for HfRu and Hf–O nearest across (its joined cell's furthest atom, of Hf, moved 0.71 Å; less sure, for a field in a slab)"], "bonding": "shortest distance across 2.35 Å (Ru–O, the film's atom first); contacts within 1.17 times their covalent radii and 0.7 Å of both atoms' shortest: Ru–O 7.5 per nm² at 2.35–2.36 Å, Ru–Sr 9.4 per nm² at 2.61–2.94 Å, Hf–Sr 1.9 per nm² at 3.63 Å", "structure": {"cell_A": [[7.282, 0.0, 0.0], [0.0, 7.282, 0.0], [0.0, 0.0, 43.2]], "symbols": "Sr O Sr O Sr O Sr O Sr O Sr O Sr O Sr O Sr O Sr O Sr O Sr O Sr O Sr O Sr O Sr O Sr O Sr O Sr O Sr O Sr O Sr O Sr O Sr O Sr O Sr O Sr O Sr O Hf Ru Hf Ru Hf Ru Hf Ru Hf Ru Hf Ru Hf Ru Hf Ru Hf Ru Hf Ru Hf Ru Hf Ru Hf Ru Hf Ru Hf Ru Hf Ru Hf Ru Hf Ru Hf Ru Hf Ru", "substrate_atoms": 56, "positions_from_the_learned_potential_A": [[7.28, 0.0, 7.24], [1.82, 1.82, 7.31], [1.82, 1.82, 9.79], [7.28, 0.0, 9.79], [0.0, 0.0, 12.37], [1.82, 1.82, 12.37], [1.82, 1.82, 14.94], [0.0, 0.0, 14.94], [0.0, 0.0, 17.52], [1.82, 1.82, 17.52], [1.81, 1.82, 20.09], [0.0, 7.28, 20.06], [0.01, 7.28, 22.63], [1.72, 1.87, 22.66], [7.28, 3.64, 7.24], [1.82, 5.46, 7.31], [1.82, 5.46, 9.79], [7.28, 3.64, 9.79], [-0.0, 3.64, 12.37], [1.82, 5.46, 12.37], [1.82, 5.46, 14.94], [-0.0, 3.64, 14.94], [-0.0, 3.64, 17.52], [1.82, 5.46, 17.52], [1.82, 5.47, 20.09], [0.0, 3.64, 20.08], [7.28, 3.63, 22.63], [1.88, 5.56, 22.65], [3.64, 0.0, 7.24], [5.46, 1.82, 7.31], [5.46, 1.82, 9.79], [3.64, 0.0, 9.79], [3.64, -0.0, 12.37], [5.46, 1.82, 12.37], [5.46, 1.82, 14.94], [3.64, -0.0, 14.94], [3.64, -0.0, 17.52], [5.46, 1.82, 17.52], [5.46, 1.81, 20.09], [3.64, 0.0, 20.08], [3.65, 7.28, 22.63], [5.42, 1.71, 22.66], [3.64, 3.64, 7.24], [5.46, 5.46, 7.31], [5.46, 5.46, 9.79], [3.64, 3.64, 9.79], [3.64, 3.64, 12.37], [5.46, 5.46, 12.37], [5.46, 5.46, 14.94], [3.64, 3.64, 14.94], [3.64, 3.64, 17.52], [5.46, 5.46, 17.52], [5.48, 5.46, 20.09], [3.64, 3.64, 20.11], [3.64, 3.64, 22.62], [5.57, 5.41, 22.66], [2.93, 1.46, 35.96], [2.2, 6.55, 34.46], [2.93, 1.46, 32.78], [2.2, 6.55, 31.19], [2.93, 1.46, 29.53], [2.18, 6.53, 28.0], [2.99, 1.37, 26.28], [2.06, 6.23, 24.84], [4.39, 5.83, 35.96], [3.66, 3.64, 34.46], [4.39, 5.83, 32.78], [3.66, 3.64, 31.19], [4.38, 5.82, 29.53], [3.66, 3.64, 28.03], [4.33, 5.9, 26.29], [3.66, 3.64, 25.21], [0.02, 0.0, 35.96], [6.57, 5.09, 34.46], [0.02, 0.0, 32.78], [6.57, 5.1, 31.19], [0.02, 0.0, 29.52], [6.55, 5.11, 28.0], [0.02, 7.28, 26.21], [6.25, 5.24, 24.84], [1.47, 4.37, 35.96], [0.74, 2.18, 34.46], [1.47, 4.37, 32.78], [0.74, 2.18, 31.19], [1.48, 4.36, 29.53], [0.76, 2.16, 28.0], [1.39, 4.31, 26.28], [1.06, 2.04, 24.84], [5.84, 2.91, 35.96], [5.11, 0.72, 34.46], [5.84, 2.91, 32.78], [5.11, 0.73, 31.19], [5.84, 2.92, 29.53], [5.13, 0.74, 28.0], [5.92, 2.97, 26.29], [5.25, 1.05, 24.84]], "relaxed_positions_A": [[7.28, 0.0, 7.24], [1.82, 1.82, 7.31], [1.82, 1.82, 9.79], [7.28, 0.0, 9.79], [0.0, 0.0, 12.37], [1.82, 1.82, 12.37], [1.82, 1.82, 14.94], [0.0, 0.0, 14.94], [0.0, 0.0, 17.52], [1.82, 1.82, 17.52], [1.81, 1.82, 20.09], [0.0, 7.28, 20.06], [0.01, 7.28, 22.64], [1.71, 1.87, 22.64], [7.28, 3.64, 7.24], [1.82, 5.46, 7.31], [1.82, 5.46, 9.79], [7.28, 3.64, 9.79], [0.0, 3.64, 12.37], [1.82, 5.46, 12.37], [1.82, 5.46, 14.94], [0.0, 3.64, 14.94], [0.0, 3.64, 17.52], [1.82, 5.46, 17.52], [1.82, 5.47, 20.09], [0.0, 3.64, 20.07], [7.28, 3.64, 22.61], [1.88, 5.57, 22.64], [3.64, 0.0, 7.24], [5.46, 1.82, 7.31], [5.46, 1.82, 9.79], [3.64, 0.0, 9.79], [3.64, 0.0, 12.37], [5.46, 1.82, 12.37], [5.46, 1.82, 14.94], [3.64, 0.0, 14.94], [3.64, 0.0, 17.52], [5.46, 1.82, 17.52], [5.47, 1.81, 20.09], [3.64, -0.0, 20.07], [3.65, 7.28, 22.61], [5.41, 1.71, 22.64], [3.64, 3.64, 7.24], [5.46, 5.46, 7.31], [5.46, 5.46, 9.79], [3.64, 3.64, 9.79], [3.64, 3.64, 12.37], [5.46, 5.46, 12.37], [5.46, 5.46, 14.94], [3.64, 3.64, 14.94], [3.64, 3.64, 17.52], [5.46, 5.46, 17.52], [5.48, 5.46, 20.09], [3.64, 3.64, 20.12], [3.64, 3.64, 22.6], [5.58, 5.41, 22.64], [2.93, 1.46, 35.95], [2.2, 6.55, 34.45], [2.93, 1.46, 32.76], [2.2, 6.55, 31.18], [2.93, 1.46, 29.53], [2.18, 6.54, 28.0], [2.95, 1.39, 26.32], [2.08, 6.27, 24.88], [4.38, 5.82, 35.95], [3.65, 3.64, 34.45], [4.38, 5.82, 32.76], [3.65, 3.64, 31.18], [4.38, 5.82, 29.53], [3.65, 3.64, 28.05], [4.35, 5.9, 26.32], [3.65, 3.64, 25.21], [0.01, -0.0, 35.95], [6.56, 5.09, 34.45], [0.01, -0.0, 32.76], [6.57, 5.1, 31.18], [0.01, -0.0, 29.52], [6.56, 5.11, 28.0], [0.01, 7.28, 26.26], [6.28, 5.21, 24.88], [1.47, 4.37, 35.95], [0.74, 2.18, 34.45], [1.47, 4.37, 32.76], [0.74, 2.18, 31.18], [1.47, 4.36, 29.53], [0.75, 2.17, 28.0], [1.4, 4.34, 26.32], [1.02, 2.07, 24.88], [5.84, 2.91, 35.95], [5.11, 0.72, 34.45], [5.84, 2.91, 32.76], [5.11, 0.73, 31.18], [5.84, 2.92, 29.53], [5.12, 0.73, 28.0], [5.91, 2.94, 26.32], [5.22, 1.01, 24.88]], "largest_force_eV_per_A": 0.055}, "notes_on_the_results": {"known_limit": "Against measurements of liquid metals on crystals with a gap, this method's works of separation did worse than predicting no change. They are those of ideal, clean faces, and can be many times the measured ones, above all on diamond, SiC and nitrides. Our DFT code often warns that a k-mesh, which is shifted off Γ, lacks the crystal's symmetry. For 107 bulk crystals with that warning, the HSE06 gaps were within 0.1 eV of VASP's. Its effect on the slabs is untested. "}, "run_times": ["structure search with the learned potential PET-MAD and D3 (96 atoms): 94 s on 16 vCPUs (Intel Xeon).", "r²SCAN+rVV10 potentials and edges of a bulk crystal in our DFT code (2 atoms): 6 s on 16 vCPUs (Intel Xeon).", "HSE06 band edges of a bulk crystal in our DFT code (2 atoms): 6 s on 16 vCPUs (Intel Xeon).", "r²SCAN+rVV10 relaxation of a slab in our DFT code, 4 runs (40 to 96 atoms): 25 to 211 s each on 16 vCPUs (AMD EPYC, Intel Xeon).", "r²SCAN+rVV10 single point of a slab in our DFT code, 4 runs (40 to 96 atoms): 42 to 713 s each on 16 vCPUs (AMD EPYC, Intel Xeon).", "r²SCAN+rVV10 relaxation of a slab in our DFT code (96 atoms): 1,077 s on 16 vCPUs (Intel Xeon).", "r²SCAN+rVV10 single point of a slab in our DFT code (96 atoms): 2,487 s on 16 vCPUs (Intel Xeon)."]}